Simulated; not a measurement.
{"material": "amorphous Si₅₁Y₄₂Sc₇ oxynitride with 27% N", "family": "silicate, aluminate and oxynitride glasses", "design": {"Al": 0, "Mg": 0, "Sr": 0, "La": 0, "Y": 42, "Sc": 7, "Ta": 0, "Ti": 0, "nitrogen": 27}, "nominal_atomic_percent": {"Si": 20.03, "Y": 16.5, "Sc": 2.75, "O": 44.33, "N": 16.4}, "method": "One small cell of this glass, which a learned potential quenched from the melt. r²SCAN in the DFT code relaxed the atoms without spin, in a cell whose volume the potential had set, and HSE06 was run on the result. A gap lies between a cell's highest filled and lowest empty levels at Γ, so tail and defect states count. The formation energy is from the elements' crystals and O₂ and N₂ molecules, with no correction. The quench is many orders of magnitude faster than any real melt's, and the glass has no hydrogen or pores, so a deposited film may be denser or lighter. This composition may crystallise, unmix or lose nitrogen when it is really melted.", "check_against_measurements": "None of these values has been checked against measurements.", "atoms_in_the_cell": {"N": 13, "O": 35, "Sc": 2, "Si": 16, "Y": 13}, "shows_crystalline_order": false, "formation_energy_ev_per_atom": -2.78, "r2scan_gap_ev": 3.198, "hse06_gap_ev": 4.167, "relaxation": {"converged": true, "steps": 7, "energy_change_ev": -0.13, "largest_force_left_ev_per_angstrom": 0.056}, "structure_from_the_learned_potential": {"cubic_cell_side_angstrom": 10.109, "positions_angstrom": {"N": [[3.848, 0.787, 0.062], [2.161, 6.876, 6.842], [2.539, 8.487, 1.085], [9.32, 2.577, 8.866], [2.905, 4.812, 2.124], [5.951, 7.267, 6.219], [2.946, 5.032, 4.878], [6.032, 1.968, 4.774], [7.367, 9.519, 5.598], [9.753, 9.745, 7.4], [8.001, 0.622, 3.173], [2.17, 9.0, 8.608], [1.589, 1.587, 8.013]], "O": [[6.783, 2.438, 9.011], [2.213, 9.614, 3.485], [7.676, 7.006, 3.124], [2.086, 10.002, 6.002], [8.687, 1.697, 5.533], [0.369, 5.165, 5.438], [4.258, 3.774, 9.652], [1.869, 4.204, 7.328], [1.181, 0.798, 0.275], [10.024, 2.236, 2.622], [9.863, 8.941, 4.765], [1.383, 3.4, 0.153], [4.782, 9.281, 5.247], [9.818, 5.241, 2.425], [5.797, 8.691, 2.226], [8.883, 7.336, 6.409], [5.381, 5.936, 0.768], [10.073, 8.511, 2.135], [8.099, 4.894, 9.959], [5.325, 4.348, 3.386], [3.159, 6.338, 9.469], [1.644, 7.171, 3.402], [7.833, 2.932, 1.305], [5.833, 9.933, 7.75], [8.581, 0.67, 0.681], [1.105, 2.573, 5.515], [4.397, 6.823, 3.463], [7.689, 5.169, 7.22], [5.375, 5.722, 8.261], [7.734, 4.165, 4.346], [0.647, 6.661, 9.105], [3.653, 2.294, 6.541], [7.849, 8.414, 9.584], [2.622, 2.178, 3.289], [5.63, 4.448, 5.96]], "Sc": [[6.126, 7.858, 4.061], [4.4, 7.577, 1.474]], "Si": [[7.44, 0.996, 4.721], [1.34, 10.032, 7.473], [0.76, 2.127, 9.43], [1.918, 5.366, 6.141], [3.839, 5.213, 3.476], [8.634, 1.635, 2.002], [4.55, 5.358, 9.579], [8.021, 3.264, 9.721], [1.553, 8.521, 2.438], [5.946, 8.968, 6.449], [6.164, 5.703, 6.852], [8.978, 8.929, 6.133], [2.098, 2.662, 6.825], [2.517, 9.858, 0.011], [2.06, 7.274, 8.473], [6.199, 3.65, 4.654]], "Y": [[7.498, 5.02, 2.131], [2.914, 7.982, 5.067], [1.219, 3.914, 3.58], [3.185, 2.62, 1.221], [0.502, 0.791, 4.247], [3.885, 1.151, 4.685], [9.066, 3.634, 6.377], [4.76, 1.789, 8.481], [1.244, 5.545, 0.841], [7.965, 8.887, 1.629], [8.62, 6.719, 8.553], [9.639, 6.826, 4.12], [8.029, 0.373, 8.695]]}}, "structure_relaxed_by_dft": {"cubic_cell_side_angstrom": 10.109, "positions_angstrom": {"N": [[3.856, 0.791, 0.057], [2.118, 6.858, 6.853], [2.555, 8.494, 1.11], [9.328, 2.56, 8.893], [2.86, 4.842, 2.134], [5.956, 7.262, 6.248], [2.935, 5.051, 4.875], [6.011, 1.957, 4.752], [7.385, 9.52, 5.606], [9.749, 9.717, 7.418], [8.031, 0.636, 3.199], [2.19, 8.998, 8.611], [1.601, 1.567, 8.029]], "O": [[6.798, 2.464, 8.989], [2.21, 9.634, 3.499], [7.673, 7.03, 3.13], [2.08, 9.99, 6.019], [8.654, 1.72, 5.565], [0.368, 5.146, 5.435], [4.253, 3.774, 9.668], [1.836, 4.171, 7.322], [1.193, 0.788, 0.3], [10.011, 2.257, 2.582], [9.891, 8.94, 4.79], [1.406, 3.378, 0.151], [4.804, 9.265, 5.246], [9.805, 5.28, 2.409], [5.782, 8.737, 2.274], [8.859, 7.338, 6.393], [5.392, 5.974, 0.735], [10.08, 8.567, 2.174], [8.123, 4.906, 9.94], [5.266, 4.297, 3.356], [3.181, 6.355, 9.441], [1.646, 7.188, 3.436], [7.803, 2.946, 1.299], [5.835, 9.938, 7.746], [8.57, 0.673, 0.693], [1.071, 2.544, 5.517], [4.425, 6.809, 3.44], [7.726, 5.156, 7.183], [5.418, 5.635, 8.25], [7.708, 4.141, 4.255], [0.653, 6.712, 9.144], [3.626, 2.295, 6.512], [7.839, 8.407, 9.605], [2.633, 2.196, 3.301], [5.646, 4.48, 5.898]], "Sc": [[6.11, 7.854, 4.056], [4.422, 7.609, 1.468]], "Si": [[7.429, 0.993, 4.74], [1.332, 10.018, 7.486], [0.771, 2.104, 9.444], [1.913, 5.348, 6.15], [3.826, 5.216, 3.467], [8.612, 1.655, 2.001], [4.562, 5.355, 9.566], [8.02, 3.275, 9.722], [1.564, 8.523, 2.461], [5.956, 8.96, 6.457], [6.195, 5.687, 6.838], [8.988, 8.925, 6.13], [2.075, 2.629, 6.812], [2.533, 9.848, 0.015], [2.065, 7.276, 8.479], [6.185, 3.64, 4.608]], "Y": [[7.541, 5.042, 2.113], [2.908, 7.985, 5.104], [1.205, 3.914, 3.582], [3.209, 2.629, 1.237], [0.466, 0.785, 4.194], [3.857, 1.127, 4.681], [9.109, 3.593, 6.436], [4.754, 1.786, 8.472], [1.237, 5.504, 0.806], [7.971, 8.894, 1.644], [8.642, 6.754, 8.529], [9.641, 6.835, 4.135], [8.018, 0.372, 8.7]]}}, "run_times": ["a learned potential's quench at 7 K/ps in LAMMPS, 4 melts to a run, 4 runs (400 to 402 atoms): 4,094 to 4,997 s each on 4 vCPUs (AMD EPYC).", "a learned potential's quench of 6 small cells in LAMMPS (79 atoms): 259 s on 4 vCPUs (AMD EPYC).", "r²SCAN relaxation, 6 runs (79 atoms): 24 to 37 s each on 16 vCPUs (AMD EPYC, Intel Xeon).", "r²SCAN single point, 6 runs (79 atoms): 6 to 15 s each on 16 vCPUs (AMD EPYC, Intel Xeon).", "HSE06 single point, 6 runs (79 atoms): 13 to 27 s each on 16 vCPUs (AMD EPYC, Intel Xeon)."]}